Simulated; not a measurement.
{"material": "I-42d CuBS₂(101) on R-3c Al₂O₃(01-12)", "family": "junctions of semiconductors and insulators", "design": {"substrate": "Al2O3", "film": "CuBS2", "fit": 1}, "method": "One abrupt interface between two stoichiometric slabs in vacuum, at 0 K, with the film strained to the substrate. Indices are on the axes of each space group's standard setting. Each crystal was relaxed beforehand in r²SCAN+rVV10 in VASP. The learned potential PET-MAD ranked its faces and endings, and with D3 chose the arrangement, and but for magnetic metals and some other magnets set the film's thinning and inner displacements and each slab's far face, which DFT holds as they are. r²SCAN+rVV10 in our DFT code (PAW, 480 eV, dipole correction) relaxed up to 6 Å on each side of the interface, and the same atoms of each slab alone, for up to three pairs of endings. The values are those of the pair with the highest work of separation less the cost of its two cuts, which is the potential's less what the bare slabs gain in DFT. Band edges are those of the unstrained bulk crystals in HSE06, plus any spin–orbit shift from r²SCAN in VASP, lined up by the atoms' potentials in each slab's middle, and followed to the interface along any field there.", "check_against_measurements": {"summary": "The valence offsets were compared with published measurements on 103 pairs, whatever face was measured, and the conduction offsets on 40, many of them derived from measured gaps. They were 0.91 and 0.93 eV off (root mean square). Half of the valence offsets were within 0.38 eV, but 19 missed by over 1 eV, and the worst by 3.9 eV. Sorted afterwards, those with a face that is said to be made neutral by a partly filled plane, or with a warning of a field, did no better than predicting no change, and those with a gap of over 6 eV were about 1.2 eV off. The work and the dipole are unchecked. About a fifth of the library was added after this comparison: most of its magnets, ordered alloys and semimetals, every crystal of over 24 atoms, and those with Pr, Nd or a noble gas.", "properties": {"valence offset": {"bar": "missed, with a mean error in a change of 0.92 eV, against a bar of 0.35 and 1.76 for predicting no change", "least_change_taken_as_resolved": "0.95 eV"}, "conduction offset": {"bar": "missed, with a mean error in a change of 0.70 eV, against a bar of 0.35 and 1.42 for predicting no change", "least_change_taken_as_resolved": "0.95 eV"}}}, "known_limit": "Our DFT code often warns that a k-mesh, which is shifted off Γ, lacks the crystal's symmetry. For 107 bulk crystals with that warning, the HSE06 gaps were within 0.1 eV of VASP's. Its effect on the slabs is untested.", "warnings": ["Nothing tests how far the two crystals would react in time, or whether this interface could be grown. Other faces, endings or oxygen contents can give very different values."], "substrate": {"formula": "Al2O3", "space_group": "R-3c", "lattice_lengths_A": [4.749, 4.749, 12.952], "face": "(01-12)", "cells_in_the_ending": 1, "outer_planes_before_relaxing": "O₂, Al₂ at 0.4 Å, O₂ at 1.1 Å, Al₂ at 1.8 Å", "on_the_relaxed_bare_face": "each element's outermost atom lies at a depth of 0.0 Å for O and 0.4 Å for Al", "hse06_gap_eV": 8.2, "r2scan_rvv10_gap_without_spin_orbit_coupling_eV": 7.18, "spin_orbit_coupling_included": false, "bare_ionisation_energy_eV": 8.26, "bare_electron_affinity_eV": 0.06}, "film": {"formula": "CuBS2", "space_group": "I-42d", "lattice_lengths_A": [4.974, 4.974, 9.012], "face": "(101)", "cells_in_the_ending": 1, "outer_planes_before_relaxing": "Cu, S at 0.5 Å, Cu at 1.1 Å, S at 1.9 Å", "on_the_relaxed_bare_face": "each element's outermost atom lies at a depth of 0.0 Å for S, 0.1 Å for Cu and 1.8 Å for B", "note": "The lattice lengths are the unstrained crystal's, and the bare levels the strained film's.", "hse06_gap_eV": 2.74, "r2scan_rvv10_gap_without_spin_orbit_coupling_eV": 1.91, "spin_orbit_coupling_included": true, "bare_ionisation_energy_eV": 5.48, "bare_electron_affinity_eV": 2.75}, "fit": "2 cells of CuBS₂(101) on 2 of Al₂O₃(01-12), with [010] along [2-1-10], in 48.6 Å² and 180 atoms; the film is strained by −0.6% and −4.5% in the plane and +2.5% along its normal", "values": {"valence_offset_eV": 3.63, "conduction_offset_eV": -1.83, "work_of_separation_J_per_m2": 0.76, "shortest_distance_across_A": 1.98, "interface_dipole_eV": 0.86, "alignment": "straddling (type I), with the lower conduction edge in CuBS₂ and the higher valence edge in CuBS₂"}, "standard_errors": {"work_of_separation_J_per_m2": 0.01, "valence_offset_eV": 0.34, "conduction_offset_eV": 0.34, "interface_dipole_eV": 0.06, "shortest_distance_across_A": 0.28}, "definitions": {"valence_offset_eV": "The film's valence edge less the substrate's.", "conduction_offset_eV": "The film's conduction edge less the substrate's.", "work_of_separation_J_per_m2": "The energy to part the interface into two relaxed slabs, with the film still strained.", "shortest_distance_across_A": "The shortest distance between an atom of the substrate and one of the film.", "interface_dipole_eV": "How far joining raises the film's levels against the substrate's, from where a common vacuum level puts them.", "standard_errors": "Rough allowances for tied endings, a field in a slab, charge in r²SCAN's bands or a semimetal's gap on the k-mesh. They aren't statistical, and leave out the method's own error."}, "search": ["the learned potential PET-MAD, with D3's dispersion, relaxed 32 placings of 2 pairs of endings, and has a work of separation of 0.77 J/m² for this one", "Al₂O₃ ends, before relaxing and in one cell of its face, in O₂, Al₂ at 0.4 Å, O₂ at 1.1 Å, Al₂ at 1.8 Å", "CuBS₂ ends, before relaxing and in one cell of its face, in Cu, S at 0.5 Å, Cu at 1.1 Å, S at 1.9 Å"], "other_endings": ["in the same DFT with CuBS₂ ending in S, B at 0.3 Å, S at 0.9 Å, B at 1.4 Å, which ranks 0.02 J/m² behind: valence offset +2.94 eV, conduction offset −2.52 eV, dipole +0.97 eV and work of separation 0.74 J/m², with a bare ionisation energy of 6.29 eV for CuBS₂ and B–O nearest across (its joined cell's furthest atom, of B, moved 0.91 Å)", "another pair of endings ties with the first, in this ranking or in the potential's alone, so its values could have come first"], "bonding": "shortest distance across 1.98 Å (Cu–O, the film's atom first); contacts within 1.17 times their covalent radii and 0.7 Å of both atoms' shortest: Cu–O 4.1 per nm² at 1.98–2.07 Å, S–Al 2.1 per nm² at 2.49 Å, Cu–Al 2.1 per nm² at 2.68 Å", "structure": {"cell_A": [[4.749, 0.0, 0.0], [0.0, 10.229, 0.0], [0.0, 0.0, 53.76]], "symbols": "O O Al Al O O Al Al O O O O Al Al O O Al Al O O O O Al Al O O Al Al O O O O Al Al O O Al Al O O O O Al Al O O Al Al O O O O Al Al O O Al Al O O O O Al Al O O Al Al O O O O Al Al O O Al Al O O O O Al Al O O Al Al O O O O Al Al O O Al Al O O S B S B S Cu S Cu S B S B S Cu S Cu S B S B S Cu S Cu S B S B S Cu S Cu S B S B S Cu S Cu S B S B S Cu S Cu S B S B S Cu S Cu S B S B S Cu S Cu S B S B S Cu S Cu S B S B S Cu S Cu", "substrate_atoms": 100, "positions_from_the_learned_potential_A": [[3.14, 1.02, 7.3], [3.98, 3.57, 7.3], [4.61, 0.12, 7.71], [2.51, 2.68, 7.71], [1.44, 4.15, 8.22], [0.93, 1.6, 8.22], [2.36, 0.47, 8.99], [0.02, 3.03, 8.99], [4.01, 4.85, 9.44], [3.11, 2.29, 9.44], [0.74, 3.12, 10.72], [1.64, 0.56, 10.72], [2.38, 2.35, 11.1], [4.75, 4.91, 11.1], [3.83, 1.23, 11.81], [3.29, 3.79, 11.81], [0.0, 2.68, 12.52], [2.37, 0.12, 12.52], [1.65, 1.91, 12.87], [0.73, 4.47, 12.87], [3.1, 0.21, 14.22], [4.02, 2.76, 14.22], [4.75, 4.55, 14.58], [2.37, 2.0, 14.58], [1.45, 3.44, 15.28], [0.92, 0.88, 15.28], [2.37, 4.88, 15.99], [0.0, 2.32, 15.99], [4.02, 4.11, 16.35], [3.1, 1.56, 16.35], [0.73, 2.41, 17.69], [1.65, 4.97, 17.69], [2.37, 1.64, 18.05], [4.75, 4.2, 18.05], [3.83, 0.52, 18.75], [3.29, 3.08, 18.74], [0.01, 1.95, 19.44], [2.37, 4.53, 19.43], [1.65, 1.19, 19.86], [0.73, 3.75, 19.83], [3.09, 4.61, 21.08], [4.03, 1.97, 21.1], [4.73, 3.85, 21.5], [2.38, 1.26, 21.57], [1.45, 2.7, 22.33], [0.95, 0.16, 22.4], [2.45, 4.21, 22.82], [4.68, 1.67, 22.84], [3.94, 3.32, 23.09], [3.19, 0.79, 23.35], [3.14, 6.13, 7.3], [3.98, 8.69, 7.3], [4.61, 5.24, 7.71], [2.51, 7.79, 7.71], [1.44, 9.27, 8.22], [0.93, 6.71, 8.22], [2.36, 5.59, 8.99], [0.02, 8.15, 8.99], [4.01, 9.96, 9.44], [3.11, 7.41, 9.44], [0.74, 8.23, 10.72], [1.64, 5.68, 10.72], [2.38, 7.46, 11.1], [4.75, 10.02, 11.1], [3.83, 6.35, 11.81], [3.29, 8.91, 11.81], [0.0, 7.79, 12.52], [2.37, 5.23, 12.52], [1.65, 7.02, 12.87], [0.73, 9.58, 12.87], [3.1, 5.32, 14.22], [4.02, 7.88, 14.22], [4.75, 9.67, 14.58], [2.37, 7.11, 14.58], [1.45, 8.55, 15.28], [0.92, 6.0, 15.28], [2.37, 10.0, 15.99], [0.0, 7.44, 15.99], [4.02, 9.23, 16.35], [3.1, 6.67, 16.35], [0.73, 7.53, 17.69], [1.65, 10.08, 17.69], [2.37, 6.76, 18.05], [4.75, 9.32, 18.05], [3.83, 5.65, 18.74], [3.3, 8.2, 18.76], [4.75, 7.09, 19.45], [2.39, 9.64, 19.49], [1.63, 6.33, 19.83], [0.74, 8.88, 19.86], [3.11, 9.71, 21.21], [4.02, 7.16, 21.13], [0.03, 8.96, 21.58], [2.37, 6.42, 21.54], [1.45, 7.83, 22.33], [0.92, 5.26, 22.3], [2.46, 9.3, 23.06], [4.65, 6.7, 22.84], [4.02, 8.4, 23.28], [3.13, 5.86, 23.23], [1.64, 7.4, 46.46], [0.74, 6.03, 45.64], [3.83, 9.46, 45.81], [2.84, 7.98, 45.1], [3.97, 6.42, 44.72], [0.36, 9.85, 43.98], [1.9, 8.31, 43.41], [0.48, 6.68, 42.89], [4.03, 10.1, 42.04], [2.83, 8.64, 41.74], [3.81, 7.06, 41.18], [2.84, 5.49, 40.62], [1.66, 9.14, 40.31], [0.44, 7.47, 39.48], [1.89, 5.87, 38.95], [2.82, 9.37, 38.42], [4.03, 7.7, 37.58], [2.84, 6.24, 37.28], [1.43, 9.78, 36.72], [0.46, 8.22, 36.16], [1.66, 6.76, 35.85], [2.82, 10.2, 35.01], [4.27, 8.59, 34.49], [2.82, 6.98, 33.96], [1.66, 0.19, 33.12], [0.46, 8.96, 32.82], [1.43, 7.4, 32.25], [0.46, 5.83, 31.69], [4.03, 9.48, 31.39], [2.82, 7.81, 30.55], [4.27, 6.19, 30.0], [0.42, 9.68, 29.49], [1.62, 8.02, 28.64], [0.46, 6.56, 28.3], [3.77, 10.08, 27.78], [2.75, 8.51, 27.19], [3.96, 7.04, 26.85], [0.52, 0.26, 26.25], [1.94, 8.99, 25.46], [4.69, 8.19, 25.11], [4.01, 2.29, 46.46], [3.11, 0.92, 45.64], [1.45, 4.35, 45.81], [0.46, 2.87, 45.1], [1.59, 1.3, 44.72], [2.74, 4.73, 43.98], [4.28, 3.2, 43.41], [2.86, 1.56, 42.89], [1.65, 4.98, 42.04], [0.46, 3.52, 41.74], [1.43, 1.94, 41.18], [0.46, 0.38, 40.62], [4.03, 4.03, 40.31], [2.82, 2.36, 39.48], [4.27, 0.75, 38.95], [0.45, 4.26, 38.42], [1.66, 2.58, 37.58], [0.46, 1.12, 37.28], [3.81, 4.67, 36.72], [2.84, 3.1, 36.16], [4.03, 1.64, 35.85], [0.44, 5.09, 35.01], [1.89, 3.48, 34.49], [0.45, 1.87, 33.96], [4.03, 5.31, 33.12], [2.84, 3.85, 32.82], [3.81, 2.28, 32.25], [2.84, 0.71, 31.69], [1.66, 4.37, 31.39], [0.44, 2.7, 30.55], [1.89, 1.06, 30.04], [2.81, 4.59, 29.48], [4.04, 2.88, 28.72], [2.85, 1.43, 28.39], [1.43, 5.0, 27.76], [0.47, 3.38, 27.29], [1.74, 1.97, 26.96], [3.06, 5.11, 26.23], [4.51, 3.61, 25.59], [3.34, 1.74, 25.16]], "relaxed_positions_A": [[3.14, 1.02, 7.3], [3.98, 3.57, 7.3], [4.61, 0.12, 7.71], [2.51, 2.68, 7.71], [1.44, 4.15, 8.22], [0.93, 1.6, 8.22], [2.36, 0.47, 8.99], [0.02, 3.03, 8.99], [4.01, 4.85, 9.44], [3.11, 2.29, 9.44], [0.74, 3.12, 10.72], [1.64, 0.56, 10.72], [2.38, 2.35, 11.1], [4.75, 4.91, 11.1], [3.83, 1.23, 11.81], [3.29, 3.79, 11.81], [0.0, 2.68, 12.52], [2.37, 0.12, 12.52], [1.65, 1.91, 12.87], [0.73, 4.47, 12.87], [3.1, 0.21, 14.22], [4.02, 2.76, 14.22], [4.75, 4.55, 14.58], [2.37, 2.0, 14.58], [1.45, 3.44, 15.28], [0.92, 0.88, 15.28], [2.37, 4.88, 15.99], [0.0, 2.32, 15.99], [4.02, 4.11, 16.35], [3.1, 1.56, 16.35], [0.73, 2.41, 17.69], [1.65, 4.97, 17.69], [2.37, 1.64, 18.05], [4.75, 4.2, 18.05], [3.83, 0.52, 18.75], [3.29, 3.08, 18.74], [0.01, 1.95, 19.44], [2.37, 4.53, 19.43], [1.65, 1.19, 19.86], [0.73, 3.75, 19.83], [3.08, 4.6, 21.08], [4.03, 1.97, 21.1], [4.72, 3.84, 21.51], [2.38, 1.25, 21.58], [1.44, 2.7, 22.32], [0.95, 0.16, 22.39], [2.45, 4.21, 22.82], [4.68, 1.67, 22.85], [3.93, 3.32, 23.09], [3.18, 0.79, 23.35], [3.14, 6.13, 7.3], [3.98, 8.69, 7.3], [4.61, 5.24, 7.71], [2.51, 7.79, 7.71], [1.44, 9.27, 8.22], [0.93, 6.71, 8.22], [2.36, 5.59, 8.99], [0.02, 8.15, 8.99], [4.01, 9.96, 9.44], [3.11, 7.41, 9.44], [0.74, 8.23, 10.72], [1.64, 5.68, 10.72], [2.38, 7.46, 11.1], [4.75, 10.02, 11.1], [3.83, 6.35, 11.81], [3.29, 8.91, 11.81], [0.0, 7.79, 12.52], [2.37, 5.23, 12.52], [1.65, 7.02, 12.87], [0.73, 9.58, 12.87], [3.1, 5.32, 14.22], [4.02, 7.88, 14.22], [4.75, 9.67, 14.58], [2.37, 7.11, 14.58], [1.45, 8.55, 15.28], [0.92, 6.0, 15.28], [2.37, 10.0, 15.99], [0.0, 7.44, 15.99], [4.02, 9.23, 16.35], [3.1, 6.67, 16.35], [0.73, 7.53, 17.69], [1.65, 10.08, 17.69], [2.37, 6.76, 18.05], [4.75, 9.32, 18.05], [3.83, 5.65, 18.74], [3.3, 8.2, 18.76], [4.75, 7.09, 19.45], [2.38, 9.64, 19.49], [1.63, 6.32, 19.83], [0.74, 8.88, 19.86], [3.11, 9.7, 21.21], [4.02, 7.15, 21.13], [0.03, 8.96, 21.58], [2.36, 6.41, 21.54], [1.45, 7.83, 22.33], [0.92, 5.26, 22.29], [2.46, 9.29, 23.06], [4.64, 6.7, 22.84], [4.02, 8.4, 23.29], [3.12, 5.86, 23.24], [1.67, 7.4, 46.46], [0.76, 6.03, 45.64], [3.85, 9.46, 45.81], [2.86, 7.98, 45.1], [3.99, 6.41, 44.72], [0.39, 9.84, 43.98], [1.93, 8.31, 43.41], [0.51, 6.67, 42.89], [4.05, 10.09, 42.04], [2.86, 8.64, 41.74], [3.83, 7.06, 41.18], [2.86, 5.49, 40.62], [1.68, 9.14, 40.31], [0.47, 7.47, 39.48], [1.92, 5.86, 38.95], [2.85, 9.37, 38.42], [4.06, 7.7, 37.58], [2.86, 6.23, 37.28], [1.46, 9.78, 36.72], [0.49, 8.21, 36.16], [1.68, 6.75, 35.85], [2.84, 10.2, 35.01], [4.29, 8.59, 34.49], [2.85, 6.98, 33.96], [1.68, 0.19, 33.12], [0.49, 8.96, 32.82], [1.46, 7.39, 32.26], [0.49, 5.82, 31.69], [4.06, 9.48, 31.39], [2.84, 7.81, 30.55], [4.28, 6.2, 30.0], [0.44, 9.7, 29.49], [1.65, 8.03, 28.65], [0.47, 6.57, 28.31], [3.8, 10.1, 27.79], [2.77, 8.53, 27.21], [3.99, 7.08, 26.85], [0.5, 0.32, 26.22], [1.97, 9.03, 25.49], [4.74, 8.24, 25.12], [4.04, 2.29, 46.46], [3.14, 0.92, 45.64], [1.48, 4.35, 45.81], [0.49, 2.87, 45.1], [1.62, 1.3, 44.72], [2.76, 4.73, 43.98], [4.3, 3.2, 43.41], [2.88, 1.56, 42.89], [1.68, 4.98, 42.04], [0.49, 3.52, 41.74], [1.46, 1.94, 41.18], [0.49, 0.37, 40.62], [4.06, 4.03, 40.31], [2.84, 2.36, 39.48], [4.29, 0.75, 38.95], [0.47, 4.25, 38.42], [1.68, 2.58, 37.58], [0.49, 1.12, 37.28], [3.83, 4.67, 36.72], [2.86, 3.1, 36.16], [4.06, 1.64, 35.85], [0.47, 5.08, 35.01], [1.92, 3.48, 34.49], [0.47, 1.87, 33.96], [4.06, 5.31, 33.12], [2.86, 3.85, 32.82], [3.83, 2.28, 32.26], [2.86, 0.71, 31.69], [1.68, 4.37, 31.39], [0.47, 2.7, 30.55], [1.91, 1.07, 30.04], [2.82, 4.6, 29.48], [4.06, 2.9, 28.73], [2.87, 1.45, 28.4], [1.45, 5.01, 27.76], [0.48, 3.4, 27.3], [1.76, 1.99, 26.97], [3.06, 5.14, 26.23], [4.53, 3.63, 25.6], [3.32, 1.79, 25.16]], "largest_force_eV_per_A": 0.07}, "notes_on_the_results": {"warnings": ["In the slab of CuBS₂, the elements' potentials have shifted from the bulk's by amounts that differ by 0.26 eV, and their mean places its edges."]}, "run_times": ["structure search with the learned potential PET-MAD and D3 (180 atoms): 492 s on 16 vCPUs (Intel Xeon).", "r²SCAN+rVV10 potentials and edges of a bulk crystal in our DFT code, 2 runs (8 to 10 atoms): 5 to 8 s each on 16 vCPUs (AMD EPYC).", "HSE06 band edges of a bulk crystal in our DFT code, 2 runs (8 to 10 atoms): 9 to 20 s each on 16 vCPUs (AMD EPYC, Intel Xeon).", "r²SCAN+rVV10 relaxation of a slab in our DFT code, 5 runs (80 to 180 atoms): 59 to 484 s each on 16 vCPUs (AMD EPYC).", "r²SCAN+rVV10 single point of a slab in our DFT code, 5 runs (80 to 180 atoms): 33 to 282 s each on 16 vCPUs (AMD EPYC, Intel Xeon)."]}